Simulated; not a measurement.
{"material": "P4mm PbTiO₃(100) on Pc Ag₂ZnSiS₄(010)", "family": "junctions of semiconductors and insulators", "design": {"substrate": "Ag2ZnSiS4", "film": "PbTiO3", "fit": 1}, "method": "One abrupt interface between two stoichiometric slabs in vacuum, at 0 K, with the film strained to the substrate. Indices are on the axes of each space group's standard setting. Each crystal was relaxed beforehand in r²SCAN+rVV10 in VASP. The learned potential PET-MAD ranked its faces and endings, and with D3 chose the arrangement, and but for magnetic metals and some other magnets set the film's thinning and inner displacements and each slab's far face, which DFT holds as they are. r²SCAN+rVV10 in our DFT code (PAW, 480 eV, dipole correction) relaxed up to 6 Å on each side of the interface, and the same atoms of each slab alone, for up to three pairs of endings. The values are those of the pair with the highest work of separation less the cost of its two cuts, which is the potential's less what the bare slabs gain in DFT. Band edges are those of the unstrained bulk crystals in HSE06, plus any spin–orbit shift from r²SCAN in VASP, lined up by the atoms' potentials in each slab's middle, and followed to the interface along any field there.", "check_against_measurements": {"summary": "The valence offsets were compared with published measurements on 103 pairs, whatever face was measured, and the conduction offsets on 40, many of them derived from measured gaps. They were 0.91 and 0.93 eV off (root mean square). Half of the valence offsets were within 0.38 eV, but 19 missed by over 1 eV, and the worst by 3.9 eV. Sorted afterwards, those with a face that is said to be made neutral by a partly filled plane, or with a warning of a field, did no better than predicting no change, and those with a gap of over 6 eV were about 1.2 eV off. The work and the dipole are unchecked. About a fifth of the library was added after this comparison: most of its magnets, ordered alloys and semimetals, every crystal of over 24 atoms, and those with Pr, Nd or a noble gas.", "properties": {"valence offset": {"bar": "missed, with a mean error in a change of 0.92 eV, against a bar of 0.35 and 1.76 for predicting no change", "least_change_taken_as_resolved": "0.95 eV"}, "conduction offset": {"bar": "missed, with a mean error in a change of 0.70 eV, against a bar of 0.35 and 1.42 for predicting no change", "least_change_taken_as_resolved": "0.95 eV"}}}, "warnings": ["Nothing tests how far the two crystals would react in time, or whether this interface could be grown. Other faces, endings or oxygen contents can give very different values."], "caution": "Some of these results are doubtful; see the notes after them.", "substrate": {"formula": "Ag2ZnSiS4", "space_group": "Pc", "lattice_lengths_A": [6.402, 6.529, 10.095], "face": "(010)", "cells_in_the_ending": 1, "outer_planes_before_relaxing": "AgZnS₂, SiS at 1.0 Å, AgS at 1.3 Å", "on_the_relaxed_bare_face": "each element's outermost atom lies at a depth of 0.0 Å for S, 0.9 Å for Ag, 1.1 Å for Zn and 1.1 Å for Si", "hse06_gap_eV": 2.98, "r2scan_rvv10_gap_without_spin_orbit_coupling_eV": 2.24, "spin_orbit_coupling_included": true, "bare_ionisation_energy_eV": 6.68, "bare_electron_affinity_eV": 3.7}, "film": {"formula": "PbTiO3", "space_group": "P4mm", "lattice_lengths_A": [3.895, 3.895, 4.133], "face": "(100)", "cells_in_the_ending": 1, "outer_planes_before_relaxing": "TiO₂, PbO at 1.9 Å", "on_the_relaxed_bare_face": "each element's outermost atom lies at a depth of 0.0 Å for O, 0.2 Å for Ti and 1.8 Å for Pb", "note": "The lattice lengths are the unstrained crystal's, and the bare levels the strained film's.", "hse06_gap_eV": 2.86, "r2scan_rvv10_gap_without_spin_orbit_coupling_eV": 2.0, "spin_orbit_coupling_included": true, "bare_ionisation_energy_eV": 6.06, "bare_electron_affinity_eV": 3.2}, "fit": "6 cells of PbTiO₃(100) on 2 of Ag₂ZnSiS₄(010), with [010] along [101], in 100.6 Å² and 246 atoms; the film is strained by +3.3% and +0.8% in the plane and −1.1% along its normal", "values": {"valence_offset_eV": -0.54, "conduction_offset_eV": -0.66, "work_of_separation_J_per_m2": 0.68, "shortest_distance_across_A": 1.93, "interface_dipole_eV": -1.16, "alignment": "staggered (type II), with the lower conduction edge in PbTiO₃ and the higher valence edge in Ag₂ZnSiS₄"}, "standard_errors": {}, "definitions": {"valence_offset_eV": "The film's valence edge less the substrate's.", "conduction_offset_eV": "The film's conduction edge less the substrate's.", "work_of_separation_J_per_m2": "The energy to part the interface into two relaxed slabs, with the film still strained.", "shortest_distance_across_A": "The shortest distance between an atom of the substrate and one of the film.", "interface_dipole_eV": "How far joining raises the film's levels against the substrate's, from where a common vacuum level puts them."}, "search": ["the learned potential PET-MAD, with D3's dispersion, relaxed 32 placings of 2 pairs of endings, and has a work of separation of 0.68 J/m² for this one", "Ag₂ZnSiS₄ ends, before relaxing and in one cell of its face, in AgZnS₂, SiS at 1.0 Å, AgS at 1.3 Å", "PbTiO₃ ends, before relaxing and in one cell of its face, in TiO₂, PbO at 1.9 Å"], "other_endings": ["in the same DFT with PbTiO₃ ending in PbO, TiO₂ at 1.9 Å, which ranks 0.33 J/m² behind: valence offset +0.66 eV, conduction offset +0.53 eV, dipole −0.83 eV and work of separation 0.35 J/m², with a bare ionisation energy of 5.20 eV for PbTiO₃ and O–Ag nearest across (its joined cell's furthest atom, of Zn, moved 0.78 Å)"], "bonding": "shortest distance across 1.93 Å (O–Zn, the film's atom first); contacts within 1.17 times their covalent radii and 0.7 Å of both atoms' shortest: O–Zn 2.0 per nm² at 1.93–1.94 Å, O–Ag 1.0 per nm² at 2.32 Å, Ti–S 4.0 per nm² at 2.52–2.81 Å, Ti–Ag 1.0 per nm² at 3.26 Å", "structure": {"cell_A": [[-0.065, 7.858, 0.0], [-12.804, 0.0, 0.0], [0.0, 0.0, 50.4]], "symbols": "S Ag S Zn S Si Ag S S Ag Si S Zn S Ag S S Ag S Zn S Si Ag S S Ag Si S Zn S Ag S S Ag S Zn S Si Ag S S Ag Si S Zn S Ag S S Ag S Zn S Si Ag S S Ag Si S Zn S Ag S S Ag S Zn S Si Ag S S Ag Si S Zn S Ag S S Ag S Zn S Si Ag S S Ag Si S Zn S Ag S Pb O Ti O O Pb O Ti O O Pb O Ti O O Pb O Ti O O Pb O Ti O O Pb O Ti O O Pb O Ti O O Pb O Ti O O Pb O Ti O O Pb O Ti O O Pb O Ti O O Pb O Ti O O Pb O Ti O O Pb O Ti O O Pb O Ti O O Pb O Ti O O Pb O Ti O O Pb O Ti O O Pb O Ti O O Pb O Ti O O Pb O Ti O O Pb O Ti O O Pb O Ti O O Pb O Ti O O Pb O Ti O O Pb O Ti O O Pb O Ti O O Pb O Ti O O Pb O Ti O O Pb O Ti O O", "substrate_atoms": 96, "positions_from_the_learned_potential_A": [[-2.71, 6.22, 6.55], [-0.47, 5.83, 7.43], [-2.36, 1.84, 6.87], [-0.25, 1.88, 7.62], [-5.32, 0.06, 7.48], [-3.16, 0.03, 7.69], [-3.05, 4.12, 7.9], [-5.66, 3.83, 8.25], [-2.61, 7.84, 9.78], [-6.47, 7.83, 9.83], [-6.39, 3.99, 10.25], [-2.12, 4.07, 10.32], [-3.21, 5.99, 11.03], [-5.55, 5.76, 11.08], [-3.32, 1.98, 11.09], [-5.81, 2.17, 11.22], [-2.62, 6.13, 13.3], [-0.14, 5.9, 13.43], [-2.35, 1.79, 13.46], [-0.02, 2.03, 13.47], [-5.31, 0.14, 14.23], [-3.19, 0.04, 14.32], [-3.23, 3.93, 14.53], [-5.75, 3.87, 14.7], [-2.59, 7.8, 16.35], [-6.47, 7.86, 16.52], [-6.42, 3.97, 16.73], [-2.14, 4.07, 16.83], [-3.26, 5.96, 17.58], [-5.58, 5.72, 17.59], [-3.31, 1.98, 17.62], [-5.79, 2.2, 17.75], [-2.62, 6.12, 19.83], [-0.14, 5.94, 19.97], [-2.33, 1.85, 19.97], [-12.81, 2.04, 20.0], [-5.29, 0.13, 20.62], [-3.17, 0.07, 20.77], [-3.12, 3.97, 21.27], [-5.67, 3.85, 21.21], [-2.51, 0.03, 22.8], [-6.5, 7.56, 22.81], [-6.47, 3.79, 23.2], [-2.09, 4.21, 23.61], [-3.45, 6.25, 24.09], [-5.73, 5.56, 24.17], [-3.53, 2.19, 23.65], [-5.96, 1.95, 24.12], [-9.11, 6.22, 6.55], [-6.87, 5.83, 7.43], [-8.76, 1.84, 6.87], [-6.65, 1.88, 7.62], [-11.72, 0.06, 7.48], [-9.57, 0.03, 7.69], [-9.45, 4.12, 7.9], [-12.06, 3.83, 8.25], [-9.02, 7.84, 9.78], [-12.87, 7.83, 9.83], [-12.8, 3.99, 10.25], [-8.52, 4.07, 10.32], [-9.61, 5.99, 11.03], [-11.95, 5.76, 11.08], [-9.72, 1.98, 11.09], [-12.21, 2.17, 11.22], [-9.03, 6.13, 13.3], [-6.54, 5.9, 13.43], [-8.75, 1.79, 13.46], [-6.43, 2.03, 13.47], [-11.71, 0.14, 14.23], [-9.59, 0.04, 14.32], [-9.64, 3.93, 14.53], [-12.16, 3.87, 14.7], [-8.99, 7.8, 16.35], [-12.87, 7.86, 16.52], [-12.82, 3.97, 16.73], [-8.54, 4.07, 16.83], [-9.66, 5.96, 17.58], [-11.98, 5.72, 17.59], [-9.71, 1.98, 17.62], [-12.19, 2.2, 17.75], [-9.03, 6.09, 19.83], [-6.56, 5.86, 20.01], [-8.72, 1.72, 20.01], [-6.41, 2.05, 20.0], [-11.68, 0.15, 20.71], [-9.63, 7.84, 20.91], [-9.75, 3.87, 20.89], [-12.26, 3.9, 21.24], [-9.02, 7.7, 22.96], [-0.09, 7.55, 22.93], [-12.78, 3.86, 23.32], [-8.58, 3.92, 23.16], [-9.37, 5.77, 24.25], [-11.78, 5.61, 24.11], [-9.64, 1.94, 24.27], [-12.13, 1.98, 24.06], [-9.89, 7.64, 43.83], [-6.93, 1.68, 43.85], [-7.37, 1.69, 42.03], [-9.13, 1.65, 42.03], [-7.01, 7.57, 41.99], [-9.73, 7.64, 40.03], [-6.96, 1.66, 40.05], [-7.36, 1.74, 38.14], [-9.11, 1.63, 38.14], [-7.04, 7.56, 38.14], [-9.72, 7.67, 36.21], [-6.97, 1.65, 36.22], [-7.36, 1.74, 34.29], [-9.11, 1.63, 34.29], [-7.04, 7.56, 34.29], [-9.72, 7.67, 32.36], [-6.97, 1.65, 32.37], [-7.43, 1.71, 30.43], [-9.18, 1.67, 30.4], [-7.11, 7.56, 30.49], [-9.57, 7.64, 27.82], [-6.96, 1.64, 28.53], [-7.01, 1.8, 26.59], [-8.8, 1.64, 26.41], [-6.84, 7.55, 26.61], [-5.62, 7.64, 43.83], [-2.67, 1.68, 43.85], [-3.1, 1.69, 42.03], [-4.86, 1.65, 42.03], [-2.74, 7.57, 41.99], [-5.47, 7.64, 40.03], [-2.69, 1.66, 40.05], [-3.09, 1.74, 38.14], [-4.85, 1.63, 38.14], [-2.77, 7.56, 38.14], [-5.45, 7.67, 36.21], [-2.7, 1.65, 36.22], [-3.09, 1.74, 34.29], [-4.85, 1.63, 34.29], [-2.77, 7.56, 34.29], [-5.45, 7.67, 32.36], [-2.7, 1.65, 32.37], [-3.11, 1.7, 30.5], [-4.85, 1.66, 30.52], [-2.74, 7.57, 30.55], [-5.36, 7.67, 28.49], [-2.74, 1.51, 28.6], [-3.0, 1.82, 26.82], [-4.75, 1.56, 26.8], [-2.99, 6.98, 25.84], [-1.36, 7.64, 43.83], [-11.2, 1.68, 43.85], [-11.63, 1.69, 42.03], [-0.6, 1.65, 42.03], [-11.28, 7.57, 41.99], [-1.2, 7.64, 40.03], [-11.22, 1.66, 40.05], [-11.63, 1.74, 38.14], [-0.58, 1.63, 38.14], [-11.31, 7.56, 38.14], [-1.18, 7.67, 36.21], [-11.23, 1.65, 36.22], [-11.63, 1.74, 34.29], [-0.58, 1.63, 34.29], [-11.31, 7.56, 34.29], [-1.18, 7.67, 32.36], [-11.23, 1.65, 32.37], [-11.5, 1.74, 30.39], [-0.49, 1.69, 30.41], [-11.33, 7.56, 30.41], [-0.99, 7.55, 28.77], [-11.31, 1.66, 28.36], [-12.02, 1.6, 26.55], [-0.96, 1.5, 26.66], [-11.52, 7.63, 26.43], [-9.86, 3.71, 43.83], [-6.97, 5.61, 43.85], [-7.4, 5.62, 42.03], [-9.16, 5.58, 42.03], [-6.98, 3.64, 41.99], [-9.7, 3.71, 40.03], [-6.99, 5.59, 40.05], [-7.39, 5.67, 38.14], [-9.15, 5.56, 38.14], [-7.01, 3.63, 38.14], [-9.68, 3.74, 36.21], [-7.0, 5.58, 36.22], [-7.39, 5.67, 34.29], [-9.15, 5.56, 34.29], [-7.01, 3.63, 34.29], [-9.68, 3.74, 32.36], [-7.0, 5.58, 32.37], [-7.49, 5.67, 30.44], [-9.25, 5.61, 30.5], [-7.07, 3.64, 30.48], [-9.7, 3.58, 28.07], [-7.2, 5.59, 28.52], [-7.03, 5.71, 26.65], [-8.81, 5.72, 26.11], [-6.88, 3.62, 26.64], [-5.59, 3.71, 43.83], [-2.7, 5.61, 43.85], [-3.13, 5.62, 42.03], [-4.9, 5.58, 42.03], [-2.71, 3.64, 41.99], [-5.43, 3.71, 40.03], [-2.72, 5.59, 40.05], [-3.12, 5.67, 38.14], [-4.88, 5.56, 38.14], [-2.74, 3.63, 38.14], [-5.42, 3.74, 36.21], [-2.73, 5.58, 36.22], [-3.12, 5.67, 34.29], [-4.88, 5.56, 34.29], [-2.74, 3.63, 34.29], [-5.42, 3.74, 32.36], [-2.73, 5.58, 32.37], [-3.18, 5.65, 30.51], [-4.91, 5.6, 30.48], [-2.74, 3.65, 30.43], [-5.41, 3.68, 28.58], [-2.72, 5.78, 28.65], [-3.14, 5.52, 26.87], [-4.94, 5.53, 27.05], [-2.9, 3.6, 26.72], [-1.32, 3.71, 43.83], [-11.24, 5.61, 43.85], [-11.67, 5.62, 42.03], [-0.63, 5.58, 42.03], [-11.25, 3.64, 41.99], [-1.17, 3.71, 40.03], [-11.26, 5.59, 40.05], [-11.66, 5.67, 38.14], [-0.61, 5.56, 38.14], [-11.28, 3.63, 38.14], [-1.15, 3.74, 36.21], [-11.27, 5.58, 36.22], [-11.66, 5.67, 34.29], [-0.61, 5.56, 34.29], [-11.28, 3.63, 34.29], [-1.15, 3.74, 32.36], [-11.27, 5.58, 32.37], [-11.46, 5.71, 30.38], [-0.48, 5.56, 30.34], [-11.24, 3.61, 30.34], [-0.94, 3.71, 28.76], [-11.22, 5.64, 28.39], [-11.94, 5.53, 26.63], [-0.83, 5.54, 26.85], [-11.55, 3.64, 26.59]], "relaxed_positions_A": [[-2.71, 6.22, 6.55], [-0.47, 5.83, 7.43], [-2.36, 1.84, 6.87], [-0.25, 1.88, 7.62], [-5.32, 0.06, 7.48], [-3.16, 0.03, 7.69], [-3.05, 4.12, 7.9], [-5.66, 3.83, 8.25], [-2.61, 7.84, 9.78], [-6.47, 7.83, 9.83], [-6.39, 3.99, 10.25], [-2.12, 4.07, 10.32], [-3.21, 5.99, 11.03], [-5.55, 5.76, 11.08], [-3.32, 1.98, 11.09], [-5.81, 2.17, 11.22], [-2.62, 6.13, 13.3], [-0.14, 5.9, 13.43], [-2.35, 1.79, 13.46], [-0.02, 2.03, 13.47], [-5.31, 0.14, 14.23], [-3.19, 0.04, 14.32], [-3.23, 3.93, 14.53], [-5.75, 3.87, 14.7], [-2.59, 7.8, 16.35], [-6.47, 7.86, 16.52], [-6.42, 3.97, 16.73], [-2.14, 4.07, 16.83], [-3.26, 5.96, 17.58], [-5.58, 5.72, 17.59], [-3.31, 1.98, 17.62], [-5.79, 2.2, 17.75], [-2.62, 6.12, 19.83], [-0.14, 5.94, 19.95], [-2.34, 1.84, 19.97], [-12.81, 2.02, 20.01], [-5.29, 0.12, 20.64], [-3.17, 0.06, 20.78], [-3.11, 3.98, 21.25], [-5.66, 3.84, 21.21], [-2.5, 0.02, 22.8], [-6.49, 7.58, 22.86], [-6.47, 3.79, 23.2], [-2.08, 4.18, 23.61], [-3.44, 6.22, 24.08], [-5.73, 5.56, 24.18], [-3.53, 2.18, 23.63], [-5.95, 1.97, 24.14], [-9.11, 6.22, 6.55], [-6.87, 5.83, 7.43], [-8.76, 1.84, 6.87], [-6.65, 1.88, 7.62], [-11.72, 0.06, 7.48], [-9.57, 0.03, 7.69], [-9.45, 4.12, 7.9], [-12.06, 3.83, 8.25], [-9.02, 7.84, 9.78], [-12.87, 7.83, 9.83], [-12.8, 3.99, 10.25], [-8.52, 4.07, 10.32], [-9.61, 5.99, 11.03], [-11.95, 5.76, 11.08], [-9.72, 1.98, 11.09], [-12.21, 2.17, 11.22], [-9.03, 6.13, 13.3], [-6.54, 5.9, 13.43], [-8.75, 1.79, 13.46], [-6.43, 2.03, 13.47], [-11.71, 0.14, 14.23], [-9.59, 0.04, 14.32], [-9.64, 3.93, 14.53], [-12.16, 3.87, 14.7], [-8.99, 7.8, 16.35], [-12.87, 7.86, 16.52], [-12.82, 3.97, 16.73], [-8.54, 4.07, 16.83], [-9.66, 5.96, 17.58], [-11.98, 5.72, 17.59], [-9.71, 1.98, 17.62], [-12.19, 2.2, 17.75], [-9.03, 6.09, 19.83], [-6.56, 5.84, 19.99], [-8.73, 1.72, 20.0], [-6.42, 2.04, 20.0], [-11.69, 0.14, 20.73], [-9.64, 7.83, 20.91], [-9.75, 3.87, 20.89], [-12.25, 3.89, 21.24], [-9.01, 7.69, 22.95], [-0.07, 7.59, 23.0], [-12.77, 3.86, 23.32], [-8.58, 3.94, 23.16], [-9.39, 5.77, 24.26], [-11.8, 5.61, 24.12], [-9.58, 1.93, 24.25], [-12.09, 1.99, 24.07], [-9.89, 7.64, 43.83], [-6.94, 1.69, 43.85], [-7.37, 1.7, 42.03], [-9.13, 1.65, 42.03], [-7.01, 7.58, 41.99], [-9.74, 7.64, 40.03], [-6.96, 1.67, 40.05], [-7.36, 1.75, 38.14], [-9.12, 1.64, 38.15], [-7.04, 7.57, 38.14], [-9.72, 7.67, 36.22], [-6.97, 1.66, 36.22], [-7.36, 1.75, 34.29], [-9.12, 1.64, 34.29], [-7.04, 7.57, 34.29], [-9.72, 7.67, 32.37], [-6.97, 1.66, 32.37], [-7.43, 1.71, 30.44], [-9.19, 1.68, 30.4], [-7.11, 7.57, 30.49], [-9.6, 7.65, 27.9], [-6.97, 1.64, 28.53], [-7.05, 1.79, 26.6], [-8.83, 1.64, 26.43], [-6.86, 7.56, 26.6], [-5.63, 7.64, 43.83], [-2.67, 1.69, 43.85], [-3.1, 1.7, 42.03], [-4.87, 1.65, 42.03], [-2.74, 7.58, 41.99], [-5.47, 7.64, 40.03], [-2.69, 1.67, 40.05], [-3.09, 1.75, 38.14], [-4.85, 1.64, 38.15], [-2.77, 7.57, 38.14], [-5.45, 7.67, 36.22], [-2.7, 1.66, 36.22], [-3.09, 1.75, 34.29], [-4.85, 1.64, 34.29], [-2.77, 7.57, 34.29], [-5.45, 7.67, 32.37], [-2.7, 1.66, 32.37], [-3.12, 1.7, 30.5], [-4.85, 1.68, 30.51], [-2.75, 7.58, 30.56], [-5.37, 7.67, 28.49], [-2.73, 1.5, 28.6], [-2.99, 1.83, 26.83], [-4.74, 1.55, 26.8], [-2.98, 6.95, 25.81], [-1.36, 7.64, 43.83], [-11.21, 1.69, 43.85], [-11.64, 1.7, 42.03], [-0.6, 1.65, 42.03], [-11.28, 7.58, 41.99], [-1.2, 7.64, 40.03], [-11.23, 1.67, 40.05], [-11.63, 1.75, 38.14], [-0.58, 1.64, 38.15], [-11.31, 7.57, 38.14], [-1.18, 7.67, 36.22], [-11.24, 1.66, 36.22], [-11.63, 1.75, 34.29], [-0.58, 1.64, 34.29], [-11.31, 7.57, 34.29], [-1.18, 7.67, 32.37], [-11.24, 1.66, 32.37], [-11.5, 1.72, 30.4], [-0.49, 1.69, 30.42], [-11.33, 7.57, 30.42], [-0.98, 7.55, 28.76], [-11.3, 1.66, 28.38], [-12.01, 1.59, 26.56], [-0.95, 1.48, 26.67], [-11.51, 7.64, 26.43], [-9.86, 3.72, 43.83], [-6.97, 5.61, 43.85], [-7.4, 5.63, 42.03], [-9.17, 5.58, 42.03], [-6.98, 3.65, 41.99], [-9.7, 3.71, 40.03], [-6.99, 5.6, 40.05], [-7.39, 5.68, 38.14], [-9.15, 5.57, 38.15], [-7.01, 3.64, 38.14], [-9.69, 3.74, 36.22], [-7.0, 5.59, 36.22], [-7.39, 5.68, 34.29], [-9.15, 5.57, 34.29], [-7.01, 3.64, 34.29], [-9.69, 3.74, 32.37], [-7.0, 5.59, 32.37], [-7.48, 5.67, 30.45], [-9.24, 5.62, 30.5], [-7.08, 3.64, 30.47], [-9.71, 3.6, 28.14], [-7.21, 5.61, 28.51], [-7.06, 5.71, 26.65], [-8.83, 5.73, 26.11], [-6.91, 3.63, 26.65], [-5.59, 3.72, 43.83], [-2.7, 5.61, 43.85], [-3.13, 5.63, 42.03], [-4.9, 5.58, 42.03], [-2.71, 3.65, 41.99], [-5.44, 3.71, 40.03], [-2.72, 5.6, 40.05], [-3.12, 5.68, 38.14], [-4.88, 5.57, 38.15], [-2.74, 3.64, 38.14], [-5.42, 3.74, 36.22], [-2.73, 5.59, 36.22], [-3.12, 5.68, 34.29], [-4.88, 5.57, 34.29], [-2.74, 3.64, 34.29], [-5.42, 3.74, 32.37], [-2.73, 5.59, 32.37], [-3.18, 5.66, 30.51], [-4.92, 5.61, 30.47], [-2.74, 3.66, 30.41], [-5.41, 3.68, 28.58], [-2.74, 5.81, 28.64], [-3.15, 5.51, 26.87], [-4.95, 5.53, 27.05], [-2.88, 3.61, 26.73], [-1.32, 3.72, 43.83], [-11.24, 5.61, 43.85], [-11.67, 5.63, 42.03], [-0.63, 5.58, 42.03], [-11.25, 3.65, 41.99], [-1.17, 3.71, 40.03], [-11.26, 5.6, 40.05], [-11.66, 5.68, 38.14], [-0.61, 5.57, 38.15], [-11.28, 3.64, 38.14], [-1.15, 3.74, 36.22], [-11.27, 5.59, 36.22], [-11.66, 5.68, 34.29], [-0.61, 5.57, 34.29], [-11.28, 3.64, 34.29], [-1.15, 3.74, 32.37], [-11.27, 5.59, 32.37], [-11.46, 5.69, 30.4], [-0.48, 5.57, 30.34], [-11.23, 3.63, 30.33], [-0.94, 3.7, 28.76], [-11.19, 5.66, 28.39], [-11.93, 5.53, 26.64], [-0.81, 5.55, 26.89], [-11.55, 3.65, 26.6]], "largest_force_eV_per_A": 0.069}, "notes_on_the_results": {"warnings": ["The crystals have begun to react or mix, and the values include that. These atoms have lost at least half of their shortest bonds to their own crystal, and are bonded to the other: 1 O of PbTiO₃ (from Ti to Zn)."]}, "run_times": ["structure search with the learned potential PET-MAD and D3 (246 atoms): 748 s on 16 vCPUs (AMD EPYC).", "r²SCAN+rVV10 potentials and edges of a bulk crystal in our DFT code, 2 runs (5 to 16 atoms): 4 to 14 s each on 16 vCPUs (AMD EPYC).", "HSE06 band edges of a bulk crystal in our DFT code, 2 runs (5 to 16 atoms): 9 to 10 s each on 16 vCPUs (AMD EPYC).", "r²SCAN+rVV10 relaxation of a slab in our DFT code, 5 runs (96 to 246 atoms): 66 to 1,283 s each on 16 vCPUs (AMD EPYC, Intel Xeon).", "r²SCAN+rVV10 single point of a slab in our DFT code, 5 runs (96 to 246 atoms): 112 to 778 s each on 16 vCPUs (AMD EPYC, Intel Xeon)."]}